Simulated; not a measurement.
{"formula": "Ni14CuIn", "space_group": "Amm2", "property": "magnetocrystalline anisotropy and orbital moments", "method": {"name": "r²SCAN with spin–orbit coupling, in the projected form, by second variation, summed by tetrahedra, without the spins' canting", "program": "dft", "known_error": "On 20 ferromagnetic metals in our tests, given their measured structures and orders, it had the measured easy direction for 16 and the anisotropy constant within a factor of two for 10, but another order can reverse its sign. r²SCAN has no unique form for spins that can tilt. On 60 random magnets with small cells, in the DFT code but with smearing, older PAW data and coarser k-meshes, the spin–orbit part in its multicollinear form, which we trust less, differed from the projected form's by a median of 21%, and had the other sign for 6."}, "notes": ["The anisotropy field is 2K/M, the magnetic hardness is √(K/μ₀M²), and the bound on the energy product is for a coercivity as large as that field.", "The anisotropy is for 0 K, and includes the dipolar energy. We haven't tested the orbital moments against measurements.", "An element's sites are numbered as they come in the structure.", "The remaining notes are on the crystal's structure and ground state.", "r²SCAN can give a metal moments that are too large, or that the real one lacks, and can choose the wrong order."], "values": {"anisotropy_constant_MJ_per_m3": 0.32, "anisotropy_energy_meV_per_magnetic_atom": 0.025, "easy_axis": "c", "hard_axis": "a", "direction_is_clear_of_the_k_point_error": true, "anisotropy_field_T": 1.4, "magnetic_hardness_parameter": 1.08, "bound_on_the_energy_product_kJ_per_m3": 68, "spin_magnetisation_T": 0.58, "orbital_moments_μB": {"spins along c": {"Ni1": 0.055, "Ni2": 0.054, "Ni3": 0.05, "Ni4": 0.06, "Ni5": 0.051, "Ni6": 0.032, "Ni7": 0.05}, "spins along b": {"Ni1": 0.059, "Ni2": 0.059, "Ni3": 0.05, "Ni4": 0.058, "Ni5": 0.048, "Ni6": 0.025, "Ni7": 0.047}}}, "structure": {"cell": {"a": 8.202, "b": 5.01, "c": 8.68}, "sites": [["Ni", "2a", 0, 0, 0], ["Ni", "2a", 0, 0, 0.5006], ["Ni", "4c", 0.2416, 0, 0.163], ["Ni", "4c", 0.2489, 0, 0.6656], ["Ni", "4d", 0, 0.2489, 0.7483], ["Ni", "4e", 0.5, 0.2501, 0.083], ["Ni", "8f", 0.2396, 0.246, 0.9176], ["Cu", "2b", 0.5, 0, 0.835], ["In", "2b", 0.5, 0, 0.3334]], "relaxed_in": "r²SCAN", "starting_structure": "a guess, made by putting other elements into a known structure and scaling its cell"}, "ground_state": {"method": "r²SCAN", "program": "dft", "energy_above_hull_meV_per_atom": 80, "magnetic_order": "ferromagnetic"}, "notes_on_the_results": {"notes": ["Spin–orbit coupling is added to the collinear state by second variation. In r²SCAN the spin moments within atomic spheres are Ni1 0.81, Ni2 0.82, Ni3 0.72, Ni4 0.78, Ni5 0.82, Ni6 0.42, Ni7 0.71, Cu −0.03 μB.", "The easiest direction is c. Spins along b cost 0.0250 meV per magnetic atom more, and along a, the hardest, 0.0378. The barrier between the first two is K = 0.315 MJ/m³, to within about 0.050 from the k-points and how they are summed.", "In meV per magnetic atom, the energy along b less that along c is made of +0.0174 from spin–orbit coupling in second variation with smearing, +0.0079 from removing the smearing and −0.0003 from the dipolar fields between the atoms (without a sample's shape). Half the change in each element's spin–orbit energy is Ni +0.0128, Cu +0.0024, In +0.0016. That splits what two elements cause together equally between them, and would add up to the first part if second order were exact.", "Orbital moments are means over a site's atoms, projected on orthogonalised (Löwdin) atomic orbitals, in second variation, and positive where parallel to the atom's spin.", "The dipolar part is summed over the spin density of the run without spin–orbit coupling. It leaves out each atom's field on itself, taking an atom to be all the points that lie nearest to it.", "In its projected form, r²SCAN sees the spin density only along the direction that is being tested, so a tilt of the spins away from that direction has no exchange field. Symmetry lets the spins cant when they lie along some of these directions. The projected form leaves out the energy of that canting, which can exceed the whole anisotropy, and reverse its sign.", "The finest k-mesh has 6,912 points. The directions' energies are summed on it by tetrahedra, which have no smearing but converge more slowly with the k-mesh. The density, the spin and orbital moments and the elements' shares have a Gaussian smearing of 0.1 eV. The PAW data and the cutoff, of 528 eV, are the defaults of the DFT code."]}, "run_times": {"this_property": ["r²SCAN single point (16 atoms, 256 k-points, spin-polarised): 3.0 min on 8 vCPUs (Intel Xeon).", "NumPy and SciPy, dipolar sum over the spin density: 12 s on 8 vCPUs (Intel Xeon).", "r²SCAN single point with force-theorem magnetic anisotropy, continued from the converged state, 2 runs (16 atoms, 256 k-points, spin-polarised): 22 min (2,048-point k-mesh for the non-self-consistent bands) and 54 min (6,912-point k-mesh for the non-self-consistent bands) on 8 vCPUs (Intel Xeon).", "Together these used 11 vCPU-hours."]}}